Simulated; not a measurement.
{"material": "Fm-3m HfO₂(110) on F-43m BeTe(110)", "family": "junctions of semiconductors and insulators", "design": {"substrate": "BeTe", "film": "HfO2 Fm-3m", "fit": 1}, "method": "One abrupt interface between two stoichiometric slabs in vacuum, at 0 K, with the film strained to the substrate. Indices are on the axes of each space group's standard setting. Each crystal was relaxed beforehand in r²SCAN+rVV10 in VASP. The learned potential PET-MAD ranked its faces and endings, and with D3 chose the arrangement, and but for magnetic metals and some other magnets set the film's thinning and inner displacements and each slab's far face, which DFT holds as they are. r²SCAN+rVV10 in our DFT code (PAW, 480 eV, dipole correction) relaxed up to 6 Å on each side of the interface, and the same atoms of each slab alone, for up to three pairs of endings. The values are those of the pair with the highest work of separation less the cost of its two cuts, which is the potential's less what the bare slabs gain in DFT. Band edges are those of the unstrained bulk crystals in HSE06, plus any spin–orbit shift from r²SCAN in VASP, lined up by the atoms' potentials in each slab's middle, and followed to the interface along any field there.", "check_against_measurements": {"summary": "The valence offsets were compared with published measurements on 103 pairs, whatever face was measured, and the conduction offsets on 40, many of them derived from measured gaps. They were 0.91 and 0.93 eV off (root mean square). Half of the valence offsets were within 0.38 eV, but 19 missed by over 1 eV, and the worst by 3.9 eV. Sorted afterwards, those with a face that is said to be made neutral by a partly filled plane, or with a warning of a field, did no better than predicting no change, and those with a gap of over 6 eV were about 1.2 eV off. The work and the dipole are unchecked. About a fifth of the library was added after this comparison: most of its magnets, ordered alloys and semimetals, every crystal of over 24 atoms, and those with Pr, Nd or a noble gas.", "properties": {"valence offset": {"bar": "missed, with a mean error in a change of 0.92 eV, against a bar of 0.35 and 1.76 for predicting no change", "least_change_taken_as_resolved": "0.95 eV"}, "conduction offset": {"bar": "missed, with a mean error in a change of 0.70 eV, against a bar of 0.35 and 1.42 for predicting no change", "least_change_taken_as_resolved": "0.95 eV"}}}, "known_limit": "Our DFT code often warns that a k-mesh, which is shifted off Γ, lacks the crystal's symmetry. For 107 bulk crystals with that warning, the HSE06 gaps were within 0.1 eV of VASP's. Its effect on the slabs is untested.", "warnings": ["Nothing tests how far the two crystals would react in time, or whether this interface could be grown. Other faces, endings or oxygen contents can give very different values."], "caution": "Some of these results are doubtful; see the notes after them.", "substrate": {"formula": "BeTe", "space_group": "F-43m", "lattice_lengths_A": [5.645, 5.645, 5.645], "face": "(110)", "cells_in_the_ending": 1, "outer_planes_before_relaxing": "BeTe, BeTe at 2.0 Å", "on_the_relaxed_bare_face": "each element's outermost atom lies at a depth of 0.0 Å for Te and 0.6 Å for Be", "hse06_gap_eV": 2.38, "r2scan_rvv10_gap_without_spin_orbit_coupling_eV": 2.3, "spin_orbit_coupling_included": true, "bare_ionisation_energy_eV": 5.42, "bare_electron_affinity_eV": 3.03}, "film": {"formula": "HfO2", "space_group": "Fm-3m", "lattice_lengths_A": [5.038, 5.038, 5.038], "face": "(110)", "cells_in_the_ending": 1, "outer_planes_before_relaxing": "HfO₂, HfO₂ at 1.8 Å", "on_the_relaxed_bare_face": "each element's outermost atom lies at a depth of 0.0 Å for O and 0.8 Å for Hf", "note": "The lattice lengths are the unstrained crystal's, and the bare levels the strained film's.", "hse06_gap_eV": 5.43, "r2scan_rvv10_gap_without_spin_orbit_coupling_eV": 4.29, "spin_orbit_coupling_included": true, "bare_ionisation_energy_eV": 7.38, "bare_electron_affinity_eV": 1.95}, "fit": "4 cells of HfO₂(110) on 3 of BeTe(110), with [1-10] along [1-1-2], in 67.6 Å² and 192 atoms; the film is strained by −3.0% and −3.0% in the plane and +2.9% along its normal", "values": {"valence_offset_eV": -2.62, "conduction_offset_eV": 0.43, "work_of_separation_J_per_m2": 0.84, "shortest_distance_across_A": 1.47, "interface_dipole_eV": -0.66, "alignment": "straddling (type I), with the lower conduction edge in BeTe and the higher valence edge in BeTe"}, "standard_errors": {}, "definitions": {"valence_offset_eV": "The film's valence edge less the substrate's.", "conduction_offset_eV": "The film's conduction edge less the substrate's.", "work_of_separation_J_per_m2": "The energy to part the interface into two relaxed slabs, with the film still strained.", "shortest_distance_across_A": "The shortest distance between an atom of the substrate and one of the film.", "interface_dipole_eV": "How far joining raises the film's levels against the substrate's, from where a common vacuum level puts them."}, "search": ["the learned potential PET-MAD, with D3's dispersion, relaxed 32 placings, and has a work of separation of 0.94 J/m² for this one", "BeTe ends, before relaxing and in one cell of its face, in BeTe, BeTe at 2.0 Å", "HfO₂ ends, before relaxing and in one cell of its face, in HfO₂, HfO₂ at 1.8 Å"], "other_endings": [], "bonding": "shortest distance across 1.47 Å (O–Be, the film's atom first); contacts within 1.17 times their covalent radii and 0.7 Å of both atoms' shortest: O–Be 1.5 per nm² at 1.47 Å, Hf–Te 3.0 per nm² at 3.09–3.35 Å", "structure": {"cell_A": [[3.992, 5.645, 0.0], [-7.983, 5.645, 0.0], [0.0, 0.0, 53.76]], "symbols": "Be Te Be Te Be Te Be Te Be Te Be Te Be Te Be Te Be Te Be Te Be Te Be Te Be Te Be Te Be Te Be Te Be Te Be Te Be Te Be Te Be Te Be Te Be Te Be Te Be Te Be Te Be Te Be Te Be Te Be Te Hf O O Hf O O Hf O O Hf O O Hf O O Hf O O Hf O O Hf O O Hf O O Hf O O Hf O O Hf O O Hf O O Hf O O Hf O O Hf O O Hf O O Hf O O Hf O O Hf O O Hf O O Hf O O Hf O O Hf O O Hf O O Hf O O Hf O O Hf O O Hf O O Hf O O Hf O O Hf O O Hf O O Hf O O Hf O O Hf O O Hf O O Hf O O Hf O O Hf O O Hf O O Hf O O Hf O O Hf O O", "substrate_atoms": 60, "positions_from_the_learned_potential_A": [[-1.99, 8.06, 7.76], [-3.99, 6.95, 7.12], [-3.99, 5.66, 9.2], [-5.98, 4.24, 9.28], [-1.99, 8.46, 11.27], [-3.99, 7.04, 11.25], [-3.99, 5.64, 13.24], [-5.99, 4.23, 13.24], [-2.0, 8.47, 15.24], [-3.99, 7.06, 15.24], [-3.99, 5.64, 17.23], [-5.99, 4.23, 17.23], [-2.0, 8.47, 19.23], [-3.99, 7.06, 19.23], [-3.99, 5.65, 21.22], [-5.98, 4.23, 21.22], [-1.96, 8.48, 23.26], [-3.99, 7.1, 23.2], [-3.98, 5.24, 24.67], [-1.95, 9.8, 25.28], [-5.98, 8.06, 7.76], [0.01, 1.3, 7.12], [0.0, 0.01, 9.2], [2.0, 4.24, 9.28], [-5.99, 8.46, 11.27], [0.0, 1.4, 11.25], [0.0, 0.0, 13.24], [2.0, 4.23, 13.24], [-5.99, 8.47, 15.24], [0.0, 1.41, 15.24], [-7.98, 5.64, 17.23], [2.0, 4.23, 17.23], [-5.99, 8.47, 19.23], [-0.0, 1.41, 19.23], [-4.0, 11.28, 21.22], [1.99, 4.21, 21.25], [1.93, 2.78, 23.29], [-0.01, 1.35, 23.2], [0.02, 0.03, 25.3], [1.98, 4.18, 25.3], [-1.99, 2.41, 7.76], [0.01, 6.95, 7.12], [0.0, 5.66, 9.2], [-1.99, 4.24, 9.28], [-1.99, 2.81, 11.27], [0.0, 7.04, 11.25], [-0.0, 5.64, 13.24], [-2.0, 4.23, 13.24], [-2.0, 2.82, 15.24], [0.0, 7.06, 15.24], [0.0, 5.64, 17.23], [-2.0, 4.23, 17.23], [-2.0, 2.82, 19.23], [0.0, 7.06, 19.23], [0.0, 5.62, 21.2], [-2.0, 4.23, 21.21], [-1.96, 2.79, 23.21], [-0.0, 7.05, 23.18], [-0.04, 5.25, 24.72], [-2.02, 4.1, 25.26], [-2.37, 7.05, 46.38], [-2.38, 4.94, 46.63], [-0.36, 3.51, 46.64], [-1.38, 4.23, 44.92], [0.62, 4.93, 44.76], [-3.39, 3.53, 44.75], [-4.36, 4.22, 42.86], [-2.34, 4.91, 42.93], [-0.38, 3.52, 42.93], [-1.37, 4.22, 41.09], [-1.35, 2.09, 41.09], [-1.39, 6.35, 41.09], [-4.37, 4.22, 39.26], [-2.35, 4.92, 39.26], [-0.39, 3.53, 39.26], [-1.37, 4.22, 37.43], [-1.35, 2.09, 37.43], [-3.39, 3.53, 37.43], [-4.37, 4.22, 35.6], [-2.35, 4.92, 35.6], [-0.39, 3.53, 35.6], [-1.37, 4.22, 33.76], [-1.35, 2.09, 33.76], [-3.39, 3.53, 33.76], [-4.34, 4.23, 32.0], [-2.31, 4.86, 31.86], [-0.32, 3.49, 32.06], [-1.53, 4.3, 29.93], [-1.41, 2.26, 30.13], [-3.55, 3.53, 30.06], [-4.51, 4.28, 28.38], [-2.51, 5.03, 28.32], [-0.51, 3.63, 28.11], [1.62, 4.23, 46.38], [-6.37, 7.76, 46.63], [-4.35, 6.33, 46.64], [-5.37, 7.05, 44.92], [-3.37, 7.75, 44.76], [-7.38, 6.35, 44.75], [-0.37, 1.4, 42.86], [-6.33, 7.73, 42.93], [-4.37, 6.34, 42.93], [-5.36, 7.04, 41.09], [-5.35, 4.92, 41.09], [-5.38, 9.17, 41.09], [-0.37, 1.4, 39.26], [-6.34, 7.74, 39.26], [-4.38, 6.35, 39.26], [-5.36, 7.04, 37.43], [-5.35, 4.92, 37.43], [-7.38, 6.35, 37.43], [-0.37, 1.4, 35.6], [-6.34, 7.74, 35.6], [-4.38, 6.35, 35.6], [-5.36, 7.04, 33.76], [-5.35, 4.92, 33.76], [-7.38, 6.35, 33.76], [-0.41, 1.44, 31.92], [-6.32, 7.71, 31.7], [-4.32, 6.3, 32.07], [-5.48, 7.11, 29.83], [-5.36, 5.06, 30.13], [-7.57, 6.22, 29.84], [-0.43, 1.6, 28.22], [1.55, 2.24, 28.28], [-4.44, 6.41, 28.11], [-4.37, 4.23, 46.38], [-0.39, 7.76, 46.63], [1.64, 6.33, 46.64], [0.62, 7.05, 44.92], [-1.37, 2.11, 44.76], [-1.39, 6.35, 44.75], [-2.37, 7.04, 42.86], [-0.34, 7.73, 42.93], [1.61, 6.34, 42.93], [0.62, 7.04, 41.09], [0.64, 4.92, 41.09], [-3.39, 3.53, 41.09], [-2.37, 7.04, 39.26], [-0.36, 7.74, 39.26], [1.6, 6.35, 39.26], [0.62, 7.04, 37.43], [0.64, 4.92, 37.43], [-1.39, 6.35, 37.43], [-2.37, 7.04, 35.6], [-0.36, 7.74, 35.6], [1.6, 6.35, 35.6], [0.62, 7.04, 33.76], [0.64, 4.92, 33.76], [-1.39, 6.35, 33.76], [-2.38, 7.0, 32.0], [-0.3, 7.71, 31.95], [1.64, 6.31, 31.83], [0.6, 7.07, 29.99], [0.46, 4.89, 30.1], [-1.44, 6.48, 30.11], [-2.48, 7.14, 28.48], [-0.5, 7.8, 28.16], [1.74, 6.25, 28.34], [-0.38, 1.4, 46.38], [-4.38, 10.58, 46.63], [-2.36, 9.15, 46.64], [-3.37, 9.87, 44.92], [-5.36, 4.93, 44.76], [-5.38, 9.18, 44.75], [1.62, 4.22, 42.86], [-4.34, 10.55, 42.93], [-2.38, 9.17, 42.93], [-3.37, 9.87, 41.09], [-3.35, 7.74, 41.09], [-7.38, 6.35, 41.09], [1.62, 4.22, 39.26], [-4.35, 10.56, 39.26], [-2.39, 9.17, 39.26], [-3.37, 9.87, 37.43], [-3.35, 7.74, 37.43], [-5.38, 9.17, 37.43], [1.62, 4.22, 35.6], [-4.35, 10.56, 35.6], [-2.39, 9.17, 35.6], [-3.37, 9.87, 33.76], [-3.35, 7.74, 33.76], [-5.38, 9.17, 33.76], [1.59, 4.23, 31.95], [-4.31, 10.55, 31.98], [-2.33, 9.14, 31.9], [-3.33, 9.85, 30.23], [-3.51, 7.71, 30.18], [2.66, 3.8, 29.89], [1.37, 4.25, 28.35], [-0.09, 0.81, 26.52], [-2.6, 9.28, 28.38]], "relaxed_positions_A": [[-1.99, 8.06, 7.76], [-3.99, 6.95, 7.12], [-3.99, 5.66, 9.2], [-5.98, 4.24, 9.28], [-1.99, 8.46, 11.27], [-3.99, 7.04, 11.25], [-3.99, 5.64, 13.24], [-5.99, 4.23, 13.24], [-2.0, 8.47, 15.24], [-3.99, 7.06, 15.24], [-3.99, 5.64, 17.23], [-5.99, 4.23, 17.23], [-2.0, 8.47, 19.23], [-3.99, 7.06, 19.23], [-3.98, 5.65, 21.21], [-5.98, 4.24, 21.24], [-1.95, 8.49, 23.26], [-3.97, 7.12, 23.2], [-3.95, 5.28, 24.66], [-1.92, 9.84, 25.31], [-5.98, 8.06, 7.76], [0.01, 1.3, 7.12], [0.0, 0.01, 9.2], [2.0, 4.24, 9.28], [-5.99, 8.46, 11.27], [0.0, 1.4, 11.25], [0.0, 0.0, 13.24], [2.0, 4.23, 13.24], [-5.99, 8.47, 15.24], [0.0, 1.41, 15.24], [-7.98, 5.64, 17.23], [2.0, 4.23, 17.23], [-5.99, 8.47, 19.23], [0.0, 1.41, 19.23], [-3.99, 11.29, 21.22], [2.0, 4.22, 21.25], [1.94, 2.78, 23.27], [-0.0, 1.37, 23.21], [0.01, 0.04, 25.31], [1.98, 4.18, 25.33], [-1.99, 2.41, 7.76], [0.01, 6.95, 7.12], [0.0, 5.66, 9.2], [-1.99, 4.24, 9.28], [-1.99, 2.81, 11.27], [0.0, 7.04, 11.25], [0.0, 5.64, 13.24], [-2.0, 4.23, 13.24], [-2.0, 2.82, 15.24], [0.0, 7.06, 15.24], [0.0, 5.64, 17.23], [-2.0, 4.23, 17.23], [-2.0, 2.82, 19.23], [0.0, 7.06, 19.23], [0.01, 5.63, 21.19], [-1.99, 4.23, 21.21], [-1.95, 2.81, 23.19], [0.02, 7.06, 23.18], [-0.02, 5.28, 24.73], [-2.0, 4.11, 25.26], [-2.38, 7.04, 46.4], [-2.39, 4.93, 46.66], [-0.37, 3.5, 46.66], [-1.39, 4.22, 44.94], [0.61, 4.92, 44.78], [-3.4, 3.53, 44.77], [-4.37, 4.21, 42.88], [-2.35, 4.9, 42.95], [-0.39, 3.52, 42.95], [-1.38, 4.22, 41.12], [-1.36, 2.09, 41.12], [-1.4, 6.35, 41.12], [-4.38, 4.22, 39.28], [-2.36, 4.91, 39.28], [-0.4, 3.52, 39.28], [-1.38, 4.22, 37.45], [-1.36, 2.09, 37.45], [-3.4, 3.52, 37.45], [-4.38, 4.22, 35.62], [-2.36, 4.91, 35.62], [-0.4, 3.52, 35.62], [-1.38, 4.22, 33.79], [-1.36, 2.09, 33.79], [-3.4, 3.52, 33.79], [-4.34, 4.22, 32.0], [-2.29, 4.84, 31.87], [-0.3, 3.46, 32.11], [-1.56, 4.31, 29.92], [-1.43, 2.28, 30.17], [-3.59, 3.52, 30.06], [-4.57, 4.29, 28.38], [-2.56, 5.04, 28.34], [-0.54, 3.65, 28.12], [1.61, 4.22, 46.4], [-6.38, 7.75, 46.66], [-4.36, 6.33, 46.66], [-5.38, 7.04, 44.94], [-3.38, 7.75, 44.78], [-7.39, 6.35, 44.77], [-0.38, 1.39, 42.88], [-6.34, 7.73, 42.95], [-4.38, 6.34, 42.95], [-5.37, 7.04, 41.12], [-5.36, 4.91, 41.12], [-5.39, 9.17, 41.12], [-0.39, 1.39, 39.28], [-6.35, 7.73, 39.28], [-4.39, 6.35, 39.28], [-5.37, 7.04, 37.45], [-5.36, 4.91, 37.45], [-7.39, 6.35, 37.45], [-0.39, 1.39, 35.62], [-6.35, 7.73, 35.62], [-4.39, 6.35, 35.62], [-5.37, 7.04, 33.79], [-5.36, 4.91, 33.79], [-7.39, 6.35, 33.79], [-0.41, 1.43, 31.92], [-6.3, 7.69, 31.73], [-4.3, 6.27, 32.11], [-5.5, 7.12, 29.84], [-5.38, 5.07, 30.15], [-7.61, 6.23, 29.86], [-0.46, 1.61, 28.22], [1.5, 2.26, 28.32], [-4.49, 6.43, 28.11], [-4.38, 4.22, 46.4], [-0.4, 7.75, 46.66], [1.62, 6.33, 46.66], [0.61, 7.04, 44.94], [-1.38, 2.1, 44.78], [-1.4, 6.35, 44.77], [-2.38, 7.04, 42.88], [-0.36, 7.73, 42.95], [1.6, 6.34, 42.95], [0.61, 7.04, 41.12], [0.63, 4.91, 41.12], [-3.4, 3.52, 41.12], [-2.38, 7.04, 39.28], [-0.37, 7.73, 39.28], [1.59, 6.35, 39.28], [0.61, 7.04, 37.45], [0.63, 4.91, 37.45], [-1.4, 6.35, 37.45], [-2.38, 7.04, 35.62], [-0.37, 7.73, 35.62], [1.59, 6.35, 35.62], [0.61, 7.04, 33.79], [0.63, 4.91, 33.79], [-1.4, 6.35, 33.79], [-2.38, 7.0, 32.01], [-0.29, 7.69, 31.98], [1.65, 6.29, 31.85], [0.59, 7.07, 29.99], [0.43, 4.89, 30.13], [-1.46, 6.49, 30.12], [-2.52, 7.15, 28.49], [-0.54, 7.8, 28.18], [1.71, 6.26, 28.39], [-0.39, 1.4, 46.4], [-4.39, 10.58, 46.66], [-2.37, 9.15, 46.66], [-3.38, 9.87, 44.94], [-5.37, 4.92, 44.78], [-5.39, 9.17, 44.77], [1.61, 4.21, 42.88], [-4.35, 10.55, 42.95], [-2.39, 9.16, 42.95], [-3.38, 9.86, 41.12], [-3.36, 7.73, 41.12], [-7.39, 6.35, 41.12], [1.61, 4.22, 39.28], [-4.36, 10.55, 39.28], [-2.4, 9.17, 39.28], [-3.38, 9.86, 37.45], [-3.36, 7.73, 37.45], [-5.39, 9.17, 37.45], [1.61, 4.22, 35.62], [-4.36, 10.55, 35.62], [-2.4, 9.17, 35.62], [-3.38, 9.86, 33.79], [-3.36, 7.73, 33.79], [-5.39, 9.17, 33.79], [1.59, 4.22, 31.94], [-4.3, 10.53, 32.01], [-2.33, 9.12, 31.92], [-3.34, 9.85, 30.25], [-3.54, 7.7, 30.2], [2.63, 3.81, 29.91], [1.34, 4.26, 28.35], [-0.1, 0.81, 26.55], [-2.64, 9.28, 28.4]], "largest_force_eV_per_A": 0.046}, "notes_on_the_results": {"warnings": ["In the slab of HfO₂, the elements' potentials have shifted from the bulk's by amounts that differ by 0.34 eV, and their mean places its edges.", "The joined cell has rearranged, moving an atom of O in HfO₂ by 2.3 Å, and another search could end elsewhere.", "The crystals have begun to react or mix, and the values include that. These atoms have lost at least half of their shortest bonds to their own crystal, and are bonded to the other: 1 O of HfO₂ (from Hf to Be)."]}, "run_times": ["structure search with the learned potential PET-MAD and D3 (192 atoms): 413 s on 16 vCPUs (AMD EPYC).", "r²SCAN+rVV10 potentials and edges of a bulk crystal in our DFT code, 2 runs (2 to 3 atoms): 4 to 7 s each on 16 vCPUs (AMD EPYC, Intel Xeon).", "HSE06 band edges of a bulk crystal in our DFT code, 2 runs (2 to 3 atoms): 6 to 8 s each on 16 vCPUs (Intel Xeon).", "r²SCAN+rVV10 relaxation of a slab in our DFT code, 3 runs (60 to 192 atoms): 22 to 652 s each on 16 vCPUs (AMD EPYC).", "r²SCAN+rVV10 single point of a slab in our DFT code, 3 runs (60 to 192 atoms): 45 to 570 s each on 16 vCPUs (AMD EPYC, Intel Xeon)."]}